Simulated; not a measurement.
{"material": "R-3c Al₂O₃(0001) on P-1 In₄Sn₃O₁₂(001)", "family": "junctions of semiconductors and insulators", "design": {"substrate": "In4Sn3O12", "film": "Al2O3", "fit": 1}, "method": "One abrupt interface between two stoichiometric slabs in vacuum, at 0 K, with the film strained to the substrate. Indices are on the axes of each space group's standard setting. Each crystal was relaxed beforehand in r²SCAN+rVV10 in VASP. The learned potential PET-MAD ranked its faces and endings, and with D3 chose the arrangement, and but for magnetic metals and some other magnets set the film's thinning and inner displacements and each slab's far face, which DFT holds as they are. r²SCAN+rVV10 in our DFT code (PAW, 480 eV, dipole correction) relaxed up to 6 Å on each side of the interface, and the same atoms of each slab alone, for up to three pairs of endings. The values are those of the pair with the highest work of separation less the cost of its two cuts, which is the potential's less what the bare slabs gain in DFT. Band edges are those of the unstrained bulk crystals in HSE06, plus any spin–orbit shift from r²SCAN in VASP, lined up by the atoms' potentials in each slab's middle, and followed to the interface along any field there.", "check_against_measurements": {"summary": "The valence offsets were compared with published measurements on 103 pairs, whatever face was measured, and the conduction offsets on 40, many of them derived from measured gaps. They were 0.91 and 0.93 eV off (root mean square). Half of the valence offsets were within 0.38 eV, but 19 missed by over 1 eV, and the worst by 3.9 eV. Sorted afterwards, those with a face that is said to be made neutral by a partly filled plane, or with a warning of a field, did no better than predicting no change, and those with a gap of over 6 eV were about 1.2 eV off. The work and the dipole are unchecked. About a fifth of the library was added after this comparison: most of its magnets, ordered alloys and semimetals, every crystal of over 24 atoms, and those with Pr, Nd or a noble gas.", "properties": {"valence offset": {"bar": "missed, with a mean error in a change of 0.92 eV, against a bar of 0.35 and 1.76 for predicting no change", "least_change_taken_as_resolved": "0.95 eV"}, "conduction offset": {"bar": "missed, with a mean error in a change of 0.70 eV, against a bar of 0.35 and 1.42 for predicting no change", "least_change_taken_as_resolved": "0.95 eV"}}}, "known_limit": "Our DFT code often warns that a k-mesh, which is shifted off Γ, lacks the crystal's symmetry. For 107 bulk crystals with that warning, the HSE06 gaps were within 0.1 eV of VASP's. Its effect on the slabs is untested.", "warnings": ["Only those faces of In₄Sn₃O₁₂ that have small cells were tried, so it may have one of lower energy.", "In₄Sn₃O₁₂ is an ordered cell, which stands for a crystal whose mixed atoms are usually disordered.", "Nothing tests how far the two crystals would react in time, or whether this interface could be grown. Other faces, endings or oxygen contents can give very different values."], "caution": "Some of these results are doubtful; see the notes after them.", "substrate": {"formula": "In4Sn3O12", "space_group": "P-1", "lattice_lengths_A": [6.178, 6.266, 12.492], "face": "(001)", "cells_in_the_ending": 1, "outer_planes_before_relaxing": "InO, O at 0.5 Å, SnO at 1.3 Å, InO₂ at 1.9 Å (the cut goes through a plane of InO₂, and leaves it partly filled, with InO)", "on_the_relaxed_bare_face": "each element's outermost atom lies at a depth of 0.0 Å for O, 0.6 Å for In and 1.4 Å for Sn", "hse06_gap_eV": 2.78, "r2scan_rvv10_gap_without_spin_orbit_coupling_eV": 1.78, "spin_orbit_coupling_included": true, "bare_ionisation_energy_eV": 8.51, "bare_electron_affinity_eV": 5.73}, "film": {"formula": "Al2O3", "space_group": "R-3c", "lattice_lengths_A": [4.749, 4.749, 12.952], "face": "(0001)", "cells_in_the_ending": 1, "outer_planes_before_relaxing": "Al, O₃ at 0.8 Å, Al at 1.7 Å, Al at 2.2 Å", "on_the_relaxed_bare_face": "each element's outermost atom lies at a depth of 0.0 Å for Al and 0.2 Å for O", "note": "The lattice lengths are the unstrained crystal's, and the bare levels the strained film's.", "hse06_gap_eV": 8.2, "r2scan_rvv10_gap_without_spin_orbit_coupling_eV": 7.18, "spin_orbit_coupling_included": false, "bare_ionisation_energy_eV": 7.34, "bare_electron_affinity_eV": -0.85}, "fit": "4 cells of Al₂O₃(0001) on 2 of In₄Sn₃O₁₂(001), with [10-10] along [110], in 76.4 Å² and 312 atoms; the film is strained by +0.1% and −2.3% in the plane and +0.6% along its normal", "values": {"valence_offset_eV": 1.63, "conduction_offset_eV": 7.05, "work_of_separation_J_per_m2": 1.9, "shortest_distance_across_A": 1.77, "interface_dipole_eV": 0.47, "alignment": "staggered (type II), with the lower conduction edge in In₄Sn₃O₁₂ and the higher valence edge in Al₂O₃"}, "standard_errors": {"work_of_separation_J_per_m2": 0.08, "valence_offset_eV": 1.06, "conduction_offset_eV": 1.06, "interface_dipole_eV": 0.89, "shortest_distance_across_A": 0.01}, "definitions": {"valence_offset_eV": "The film's valence edge less the substrate's.", "conduction_offset_eV": "The film's conduction edge less the substrate's.", "work_of_separation_J_per_m2": "The energy to part the interface into two relaxed slabs, with the film still strained.", "shortest_distance_across_A": "The shortest distance between an atom of the substrate and one of the film.", "interface_dipole_eV": "How far joining raises the film's levels against the substrate's, from where a common vacuum level puts them.", "standard_errors": "Rough allowances for tied endings, a field in a slab, charge in r²SCAN's bands or a semimetal's gap on the k-mesh. They aren't statistical, and leave out the method's own error."}, "search": ["the learned potential PET-MAD, with D3's dispersion, relaxed 48 placings of 3 pairs of endings, and has a work of separation of 2.08 J/m² for this one", "In₄Sn₃O₁₂ ends, before relaxing and in one cell of its face, in InO, O at 0.5 Å, SnO at 1.3 Å, InO₂ at 1.9 Å (the cut goes through a plane of InO₂, and leaves it partly filled, with InO)", "Al₂O₃ ends, before relaxing and in one cell of its face, in Al, O₃ at 0.8 Å, Al at 1.7 Å, Al at 2.2 Å"], "other_endings": ["in the same DFT with In₄Sn₃O₁₂ ending in SnO₂, InO at 0.6 Å, O at 1.4 Å, InO at 1.9 Å, which ranks 0.04 J/m² behind: valence offset −0.48 eV, conduction offset +4.93 eV, dipole −1.31 eV and work of separation 1.74 J/m², with a bare ionisation energy of 8.17 eV for In₄Sn₃O₁₂ and Al–O nearest across (its joined cell's furthest atom, of Al, moved 1.54 Å; less sure, for a rearranged joined cell)", "in the same DFT with In₄Sn₃O₁₂ ending in InO₂, SnO at 0.7 Å, O at 1.5 Å, InO at 1.9 Å, which ranks 0.06 J/m² behind: valence offset −0.21 eV, conduction offset +5.21 eV, dipole −1.13 eV and work of separation 1.85 J/m², with a bare ionisation energy of 8.27 eV for In₄Sn₃O₁₂ and Al–O nearest across (its joined cell's furthest atom, of Al, moved 1.52 Å; less sure, for a rearranged joined cell)", "another pair of endings ties with the first, in this ranking or in the potential's alone, so its values could have come first"], "bonding": "shortest distance across 1.77 Å (Al–O, the film's atom first); contacts within 1.17 times their covalent radii and 0.7 Å of both atoms' shortest: Al–O 5.2 per nm² at 1.77–1.89 Å, O–In 5.2 per nm² at 2.14–2.31 Å", "structure": {"cell_A": [[5.167, 6.184, 0.0], [-7.189, 6.184, 0.0], [0.0, 0.0, 56.0]], "symbols": "O Sn O O In O In O Sn O O O O Sn O In O In O O Sn O O In O O Sn In O O O O In Sn O O In O O Sn O O In O In O Sn O O O O Sn O In O In O O Sn O O In O O Sn In O O O O In Sn O O In O O Sn O O In O In O Sn O O O O Sn O In O In O O Sn O O In O O Sn In O O O O In Sn O O In O O Sn O O In O In O Sn O O O O Sn O In O In O O Sn O O In O O Sn In O O O O In Sn O O In O Al O O O Al Al O O O Al Al O O O Al Al O O O Al Al O O O Al Al O O O Al Al O O O Al Al O O O Al Al O O O Al Al O O O Al Al O O O Al Al O O O Al Al O O O Al Al O O O Al Al O O O Al Al O O O Al Al O O O Al Al O O O Al Al O O O Al Al O O O Al Al O O O Al Al O O O Al Al O O O Al Al O O O Al Al O O O Al Al O O O Al Al O O O Al Al O O O Al Al O O O Al Al O O O Al Al O O O Al Al O O O Al", "substrate_atoms": 152, "positions_from_the_learned_potential_A": [[3.1, 6.32, 7.27], [-3.0, 8.09, 8.01], [-2.39, 9.96, 8.16], [-4.88, 8.78, 8.04], [2.4, 4.72, 8.44], [0.56, 5.73, 8.82], [-5.89, 7.66, 9.61], [-1.86, 7.79, 9.65], [-0.6, 4.45, 10.0], [3.56, 5.1, 10.17], [1.19, 3.54, 10.27], [-4.29, 7.72, 11.12], [-6.66, 6.22, 11.23], [-2.49, 6.83, 11.36], [-2.27, 9.67, 11.76], [2.75, 3.62, 11.81], [2.52, 5.56, 12.61], [-5.51, 6.76, 12.91], [1.41, 2.71, 13.18], [-1.88, 7.4, 13.25], [-0.5, 3.19, 13.69], [-0.28, 5.2, 14.06], [-3.45, 9.75, 14.31], [3.54, 5.77, 14.5], [-4.48, 7.01, 14.82], [0.32, 2.93, 15.57], [-4.79, 8.86, 15.63], [0.42, 5.59, 16.11], [2.31, 4.69, 16.28], [-1.66, 6.21, 16.29], [-5.54, 7.51, 17.18], [-3.33, 9.03, 17.19], [-1.44, 8.13, 17.36], [3.76, 4.86, 17.85], [-0.33, 4.61, 17.9], [-2.72, 6.71, 18.65], [-4.57, 7.95, 18.97], [2.43, 3.97, 19.16], [0.27, 2.34, 19.41], [0.49, 4.35, 19.78], [-5.32, 6.32, 20.22], [-2.43, 11.01, 20.29], [-1.69, 6.97, 20.56], [-3.55, 8.16, 20.87], [-3.77, 10.1, 21.64], [1.24, 4.09, 21.7], [-4.7, 6.85, 22.15], [0.48, 1.33, 22.25], [3.3, 6.0, 22.3], [-2.24, 10.14, 23.25], [-4.58, 8.62, 23.3], [0.6, 3.1, 23.4], [0.83, 5.86, 23.84], [4.83, 6.03, 23.91], [-1.57, 7.97, 24.68], [-3.43, 9.17, 24.99], [3.49, 5.13, 25.26], [1.21, 3.63, 25.32], [1.59, 5.61, 25.68], [-4.4, 7.6, 26.28], [-0.32, 6.01, 26.29], [0.46, 2.03, 26.57], [-2.5, 9.4, 26.91], [2.36, 5.31, 27.58], [-2.75, 11.26, 27.53], [-3.68, 8.08, 28.34], [-1.75, 7.23, 28.16], [1.3, 2.47, 28.5], [-3.61, 10.0, 29.46], [-0.65, 5.06, 29.16], [1.49, 4.57, 29.37], [-6.36, 6.95, 29.58], [-4.4, 6.72, 29.87], [0.72, 4.01, 31.17], [-2.47, 10.09, 31.24], [-1.72, 6.73, 31.06], [-3.08, 6.32, 7.27], [-1.98, 1.91, 8.01], [-1.38, 3.78, 8.16], [1.3, 8.78, 8.04], [-3.78, 4.72, 8.44], [-5.62, 5.73, 8.82], [0.29, 7.66, 9.61], [-0.85, 1.6, 9.65], [-1.61, 10.64, 10.0], [-2.62, 5.1, 10.17], [0.18, 9.73, 10.27], [1.88, 7.72, 11.12], [-0.49, 6.22, 11.23], [3.69, 6.83, 11.36], [-1.26, 3.48, 11.76], [-3.43, 3.62, 11.81], [-3.66, 5.56, 12.61], [0.67, 6.76, 12.91], [0.4, 8.9, 13.18], [-0.87, 1.21, 13.25], [-1.51, 9.38, 13.69], [-1.29, 11.39, 14.06], [-2.44, 3.56, 14.31], [-2.63, 5.77, 14.5], [1.7, 7.01, 14.82], [-0.7, 9.11, 15.57], [1.39, 8.86, 15.63], [-5.76, 5.59, 16.11], [-3.87, 4.69, 16.28], [4.52, 6.21, 16.29], [0.64, 7.51, 17.18], [-2.32, 2.85, 17.19], [-0.43, 1.95, 17.36], [-2.41, 4.86, 17.85], [-1.34, 10.79, 17.9], [3.46, 6.71, 18.65], [1.61, 7.95, 18.97], [-3.75, 3.97, 19.16], [-0.74, 8.52, 19.41], [-0.52, 10.53, 19.78], [0.86, 6.32, 20.22], [-1.42, 4.83, 20.29], [-0.68, 0.78, 20.56], [2.63, 8.16, 20.87], [-2.76, 3.92, 21.64], [0.23, 10.27, 21.7], [1.47, 6.85, 22.15], [-0.53, 7.51, 22.25], [-2.87, 6.0, 22.3], [-1.23, 3.95, 23.25], [1.6, 8.62, 23.3], [-0.41, 9.29, 23.4], [-5.35, 5.86, 23.84], [-1.34, 6.03, 23.91], [-0.55, 1.79, 24.68], [-2.42, 2.99, 24.99], [-2.69, 5.13, 25.26], [0.2, 9.81, 25.32], [-4.63, 5.61, 25.79], [1.8, 7.59, 26.1], [-6.6, 6.03, 26.24], [-0.54, 8.25, 26.56], [-1.48, 3.17, 27.02], [-3.68, 5.13, 27.68], [-1.7, 5.16, 27.45], [2.41, 7.76, 28.15], [-0.84, 0.84, 28.35], [0.55, 8.73, 28.32], [-3.0, 3.59, 30.88], [-1.13, 11.3, 28.73], [-4.48, 4.41, 29.57], [-0.4, 7.43, 29.75], [1.48, 6.73, 29.81], [-0.68, 9.24, 30.6], [-1.28, 4.7, 31.38], [-1.93, 12.21, 31.14], [-6.76, 5.97, 48.73], [4.04, 5.38, 48.52], [0.65, 1.44, 48.52], [-1.88, 1.81, 48.51], [2.93, 6.48, 47.62], [-4.11, 5.45, 47.36], [2.67, 5.04, 46.36], [1.8, 7.44, 46.35], [-0.88, 0.79, 46.35], [-6.78, 5.96, 45.47], [2.93, 6.5, 45.03], [0.66, 1.21, 44.16], [-5.67, 5.03, 44.17], [4.23, 5.5, 44.17], [-0.52, 2.36, 43.32], [-6.78, 5.98, 42.85], [-0.77, 0.94, 42.0], [-5.22, 6.4, 41.99], [1.61, 7.48, 42.0], [2.92, 6.48, 41.14], [-3.33, 10.1, 40.68], [-2.0, 1.73, 39.82], [4.02, 5.54, 39.83], [1.57, 6.01, 39.83], [-6.77, 5.96, 38.97], [2.92, 6.5, 38.5], [-1.85, 10.73, 37.66], [-0.69, 0.74, 37.65], [-5.43, 6.45, 37.65], [-0.54, 2.36, 36.79], [-6.79, 5.96, 36.32], [4.09, 5.34, 35.46], [0.57, 1.42, 35.57], [-1.9, 1.91, 35.48], [2.92, 6.52, 34.39], [-3.29, 10.11, 34.14], [2.77, 5.0, 33.24], [1.75, 7.49, 33.24], [-0.86, 0.91, 33.41], [-6.73, 6.19, 32.85], [-3.16, 2.87, 48.73], [0.45, 8.47, 48.52], [-2.95, 4.53, 48.52], [-5.47, 4.9, 48.51], [-0.67, 9.57, 47.62], [-0.52, 2.36, 47.36], [-0.92, 8.13, 46.36], [-1.8, 10.53, 46.35], [-4.47, 3.88, 46.35], [-3.19, 2.87, 45.47], [-0.67, 9.59, 45.03], [-2.94, 4.3, 44.16], [-2.08, 1.94, 44.17], [0.63, 8.59, 44.17], [-4.12, 5.45, 43.32], [-3.19, 2.89, 42.85], [-4.36, 4.04, 42.0], [-1.63, 3.31, 41.99], [-1.98, 10.57, 42.0], [-0.68, 9.57, 41.14], [0.27, 7.01, 40.68], [-5.6, 4.82, 39.82], [0.43, 8.63, 39.83], [-2.02, 9.1, 39.83], [-3.18, 2.87, 38.97], [-0.68, 9.59, 38.5], [1.74, 7.64, 37.66], [-4.29, 3.83, 37.65], [-1.83, 3.36, 37.65], [-4.12, 5.45, 36.78], [-3.18, 2.9, 36.3], [0.5, 8.44, 35.49], [-2.99, 4.53, 35.5], [-5.48, 4.98, 35.48], [-0.63, 9.57, 34.44], [0.29, 7.03, 34.16], [-0.87, 8.11, 33.36], [-1.79, 10.67, 33.27], [-4.45, 3.96, 33.33], [-3.27, 2.93, 32.6], [1.22, 4.42, 48.73], [-0.34, 3.83, 48.52], [1.44, 6.07, 48.52], [-1.09, 6.44, 48.51], [-1.45, 4.93, 47.62], [-3.33, 10.09, 47.36], [-1.71, 3.49, 46.36], [-2.58, 5.9, 46.35], [-0.09, 5.42, 46.35], [1.2, 4.41, 45.47], [-1.46, 4.95, 45.03], [1.44, 5.85, 44.16], [2.3, 3.48, 44.17], [-0.15, 3.95, 44.17], [0.27, 7.0, 43.32], [1.19, 4.44, 42.85], [0.02, 5.58, 42.0], [2.75, 4.86, 41.99], [-2.77, 5.93, 42.0], [-1.46, 4.93, 41.14], [-0.52, 2.37, 40.68], [-1.22, 6.36, 39.82], [-0.36, 4.0, 39.83], [-2.81, 4.47, 39.83], [1.2, 4.42, 38.97], [-1.46, 4.95, 38.5], [0.95, 3.01, 37.66], [0.09, 5.37, 37.65], [2.55, 4.9, 37.65], [0.27, 7.0, 36.76], [1.21, 4.45, 36.3], [-0.31, 3.83, 35.49], [1.4, 6.05, 35.43], [-1.07, 6.51, 35.5], [-1.46, 4.97, 34.53], [-0.56, 2.43, 34.22], [-1.67, 3.49, 33.23], [-2.6, 5.88, 33.36], [-0.07, 5.45, 33.3], [1.24, 4.35, 32.81], [-2.38, 7.51, 48.73], [-3.94, 6.93, 48.52], [-2.16, 9.17, 48.52], [2.5, 3.35, 48.51], [-5.05, 8.02, 47.62], [0.27, 7.0, 47.36], [-5.3, 6.58, 46.36], [1.01, 2.8, 46.35], [-3.69, 8.51, 46.35], [-2.4, 7.51, 45.47], [-5.05, 8.04, 45.03], [-2.15, 8.94, 44.16], [-1.29, 6.57, 44.17], [-3.75, 7.04, 44.17], [-3.33, 10.09, 43.32], [-2.4, 7.53, 42.85], [-3.58, 8.67, 42.0], [-0.84, 7.95, 41.99], [0.83, 2.84, 42.0], [-5.06, 8.03, 41.14], [-4.11, 5.47, 40.68], [2.38, 3.27, 39.82], [-3.95, 7.09, 39.83], [0.78, 1.37, 39.83], [-2.39, 7.51, 38.97], [-5.06, 8.04, 38.5], [-2.64, 6.1, 37.66], [-3.5, 8.47, 37.65], [-1.05, 8.0, 37.65], [-3.33, 10.09, 36.76], [-2.37, 7.54, 36.3], [-3.87, 6.93, 35.48], [-2.22, 9.15, 35.41], [2.54, 3.4, 35.45], [-5.15, 7.99, 34.63], [-4.11, 5.48, 34.19], [-5.16, 6.66, 33.37], [1.03, 2.79, 33.49], [-3.39, 8.78, 32.72], [-2.27, 7.42, 32.63]], "relaxed_positions_A": [[3.1, 6.32, 7.27], [-3.0, 8.09, 8.01], [-2.39, 9.96, 8.16], [-4.88, 8.78, 8.04], [2.4, 4.72, 8.44], [0.56, 5.73, 8.82], [-5.89, 7.66, 9.61], [-1.86, 7.79, 9.65], [-0.6, 4.45, 10.0], [3.56, 5.1, 10.17], [1.19, 3.54, 10.27], [-4.29, 7.72, 11.12], [-6.66, 6.22, 11.23], [-2.49, 6.83, 11.36], [-2.27, 9.67, 11.76], [2.75, 3.62, 11.81], [2.52, 5.56, 12.61], [-5.51, 6.76, 12.91], [1.41, 2.71, 13.18], [-1.88, 7.4, 13.25], [-0.5, 3.19, 13.69], [-0.28, 5.2, 14.06], [-3.45, 9.75, 14.31], [3.54, 5.77, 14.5], [-4.48, 7.01, 14.82], [0.32, 2.93, 15.57], [-4.79, 8.86, 15.63], [0.42, 5.59, 16.11], [2.31, 4.69, 16.28], [-1.66, 6.21, 16.29], [-5.54, 7.51, 17.18], [-3.33, 9.03, 17.19], [-1.44, 8.13, 17.36], [3.76, 4.86, 17.85], [-0.33, 4.61, 17.9], [-2.72, 6.71, 18.65], [-4.57, 7.95, 18.97], [2.43, 3.97, 19.16], [0.27, 2.34, 19.41], [0.49, 4.35, 19.78], [-5.32, 6.32, 20.22], [-2.43, 11.01, 20.29], [-1.69, 6.97, 20.56], [-3.55, 8.16, 20.87], [-3.77, 10.1, 21.64], [1.24, 4.09, 21.7], [-4.7, 6.85, 22.15], [0.48, 1.33, 22.25], [3.3, 6.0, 22.3], [-2.24, 10.14, 23.25], [-4.58, 8.62, 23.3], [0.6, 3.1, 23.4], [0.83, 5.86, 23.84], [4.83, 6.03, 23.91], [-1.57, 7.97, 24.68], [-3.43, 9.17, 24.99], [3.49, 5.13, 25.26], [1.21, 3.63, 25.32], [1.6, 5.61, 25.7], [-4.38, 7.6, 26.27], [-0.33, 6.0, 26.26], [0.45, 2.02, 26.58], [-2.48, 9.42, 26.9], [2.37, 5.32, 27.58], [-2.74, 11.25, 27.62], [-3.66, 8.1, 28.34], [-1.73, 7.23, 28.15], [1.34, 2.48, 28.48], [-3.56, 10.06, 29.41], [-0.65, 5.02, 29.15], [1.48, 4.59, 29.37], [-6.33, 7.01, 29.62], [-4.37, 6.76, 29.87], [0.73, 3.95, 31.14], [-2.52, 10.1, 31.28], [-1.72, 6.74, 31.03], [-3.08, 6.32, 7.27], [-1.98, 1.91, 8.01], [-1.38, 3.78, 8.16], [1.3, 8.78, 8.04], [-3.78, 4.72, 8.44], [-5.62, 5.73, 8.82], [0.29, 7.66, 9.61], [-0.85, 1.6, 9.65], [-1.61, 10.64, 10.0], [-2.62, 5.1, 10.17], [0.18, 9.73, 10.27], [1.88, 7.72, 11.12], [-0.49, 6.22, 11.23], [3.69, 6.83, 11.36], [-1.26, 3.48, 11.76], [-3.43, 3.62, 11.81], [-3.66, 5.56, 12.61], [0.67, 6.76, 12.91], [0.4, 8.9, 13.18], [-0.87, 1.21, 13.25], [-1.51, 9.38, 13.69], [-1.29, 11.39, 14.06], [-2.44, 3.56, 14.31], [-2.63, 5.77, 14.5], [1.7, 7.01, 14.82], [-0.7, 9.11, 15.57], [1.39, 8.86, 15.63], [-5.76, 5.59, 16.11], [-3.87, 4.69, 16.28], [4.52, 6.21, 16.29], [0.64, 7.51, 17.18], [-2.32, 2.85, 17.19], [-0.43, 1.95, 17.36], [-2.41, 4.86, 17.85], [-1.34, 10.79, 17.9], [3.46, 6.71, 18.65], [1.61, 7.95, 18.97], [-3.75, 3.97, 19.16], [-0.74, 8.52, 19.41], [-0.52, 10.53, 19.78], [0.86, 6.32, 20.22], [-1.42, 4.83, 20.29], [-0.68, 0.78, 20.56], [2.63, 8.16, 20.87], [-2.76, 3.92, 21.64], [0.23, 10.27, 21.7], [1.47, 6.85, 22.15], [-0.53, 7.51, 22.25], [-2.87, 6.0, 22.3], [-1.23, 3.95, 23.25], [1.6, 8.62, 23.3], [-0.41, 9.29, 23.4], [-5.35, 5.86, 23.84], [-1.34, 6.03, 23.91], [-0.55, 1.79, 24.68], [-2.42, 2.99, 24.99], [-2.69, 5.13, 25.26], [0.2, 9.81, 25.32], [-4.63, 5.6, 25.83], [1.81, 7.6, 26.1], [-6.61, 6.02, 26.23], [-0.53, 8.25, 26.57], [-1.47, 3.18, 27.0], [-3.67, 5.14, 27.68], [-1.69, 5.16, 27.47], [2.42, 7.8, 28.18], [-0.82, 0.86, 28.37], [0.56, 8.76, 28.31], [-2.98, 3.55, 30.84], [-1.05, 11.39, 28.69], [-4.47, 4.44, 29.61], [-0.4, 7.48, 29.76], [1.46, 6.74, 29.8], [-0.73, 9.29, 30.54], [-1.27, 4.7, 31.43], [-1.91, 12.22, 31.12], [-6.74, 5.94, 48.7], [4.05, 5.36, 48.49], [0.66, 1.41, 48.49], [-1.87, 1.78, 48.49], [2.94, 6.45, 47.59], [-4.1, 5.43, 47.33], [2.69, 5.01, 46.33], [1.81, 7.42, 46.32], [-0.87, 0.76, 46.32], [-6.77, 5.94, 45.44], [2.94, 6.47, 45.0], [0.67, 1.19, 44.13], [-5.66, 5.0, 44.14], [4.24, 5.47, 44.14], [-0.51, 2.33, 43.29], [-6.77, 5.96, 42.82], [-0.76, 0.92, 41.97], [-5.21, 6.38, 41.96], [1.62, 7.46, 41.97], [2.93, 6.46, 41.12], [-3.32, 10.08, 40.65], [-1.99, 1.7, 39.79], [4.04, 5.52, 39.8], [1.58, 5.99, 39.8], [-6.76, 5.94, 38.94], [2.93, 6.47, 38.47], [-1.84, 10.71, 37.63], [-0.68, 0.71, 37.62], [-5.41, 6.43, 37.62], [-0.53, 2.33, 36.79], [-6.78, 5.94, 36.31], [4.1, 5.32, 35.43], [0.58, 1.39, 35.53], [-1.89, 1.89, 35.45], [2.93, 6.5, 34.38], [-3.28, 10.1, 34.16], [2.8, 4.97, 33.18], [1.76, 7.46, 33.2], [-0.86, 0.89, 33.37], [-6.71, 6.17, 32.85], [-3.15, 2.85, 48.7], [0.46, 8.45, 48.49], [-2.93, 4.5, 48.49], [-5.46, 4.87, 48.49], [-0.65, 9.54, 47.59], [-0.51, 2.34, 47.33], [-0.91, 8.1, 46.33], [-1.78, 10.51, 46.32], [-4.46, 3.85, 46.32], [-3.17, 2.84, 45.44], [-0.66, 9.56, 45.0], [-2.93, 4.28, 44.13], [-2.07, 1.91, 44.14], [0.65, 8.56, 44.14], [-4.1, 5.42, 43.29], [-3.17, 2.86, 42.82], [-4.35, 4.01, 41.97], [-1.62, 3.29, 41.96], [-1.97, 10.55, 41.97], [-0.66, 9.55, 41.12], [0.28, 6.99, 40.65], [-5.58, 4.79, 39.79], [0.44, 8.61, 39.8], [-2.01, 9.08, 39.8], [-3.17, 2.85, 38.94], [-0.66, 9.56, 38.47], [1.75, 7.62, 37.63], [-4.27, 3.8, 37.62], [-1.82, 3.33, 37.62], [-4.11, 5.43, 36.78], [-3.17, 2.87, 36.3], [0.52, 8.42, 35.45], [-2.98, 4.51, 35.46], [-5.46, 4.96, 35.44], [-0.61, 9.55, 34.43], [0.3, 7.01, 34.14], [-0.85, 8.08, 33.32], [-1.78, 10.65, 33.25], [-4.44, 3.94, 33.29], [-3.25, 2.89, 32.6], [1.23, 4.4, 48.7], [-0.33, 3.81, 48.49], [1.45, 6.05, 48.49], [-1.08, 6.42, 48.49], [-1.44, 4.91, 47.59], [-3.31, 10.07, 47.33], [-1.7, 3.47, 46.33], [-2.57, 5.87, 46.32], [-0.08, 5.4, 46.32], [1.21, 4.39, 45.44], [-1.44, 4.92, 45.0], [1.45, 5.82, 44.13], [2.31, 3.46, 44.14], [-0.14, 3.93, 44.14], [0.28, 6.97, 43.29], [1.21, 4.41, 42.82], [0.03, 5.56, 41.97], [2.77, 4.83, 41.96], [-2.76, 5.91, 41.97], [-1.45, 4.91, 41.12], [-0.51, 2.35, 40.65], [-1.2, 6.34, 39.79], [-0.34, 3.97, 39.8], [-2.8, 4.44, 39.8], [1.21, 4.39, 38.94], [-1.45, 4.93, 38.47], [0.97, 2.98, 37.63], [0.11, 5.35, 37.62], [2.56, 4.88, 37.62], [0.28, 6.98, 36.76], [1.22, 4.42, 36.29], [-0.29, 3.8, 35.45], [1.41, 6.02, 35.39], [-1.06, 6.49, 35.46], [-1.45, 4.94, 34.53], [-0.54, 2.4, 34.21], [-1.66, 3.46, 33.2], [-2.57, 5.84, 33.3], [-0.05, 5.42, 33.25], [1.26, 4.31, 32.79], [-2.36, 7.49, 48.7], [-3.92, 6.9, 48.49], [-2.15, 9.14, 48.49], [2.51, 3.33, 48.49], [-5.03, 8.0, 47.59], [0.28, 6.98, 47.33], [-5.29, 6.56, 46.33], [1.02, 2.78, 46.32], [-3.67, 8.49, 46.32], [-2.39, 7.48, 45.44], [-5.04, 8.02, 45.0], [-2.14, 8.92, 44.13], [-1.28, 6.55, 44.14], [-3.73, 7.02, 44.14], [-3.32, 10.06, 43.29], [-2.39, 7.5, 42.82], [-3.56, 8.65, 41.97], [-0.83, 7.93, 41.96], [0.84, 2.82, 41.97], [-5.05, 8.0, 41.12], [-4.1, 5.44, 40.65], [2.39, 3.25, 39.79], [-3.94, 7.06, 39.8], [0.8, 1.35, 39.8], [-2.38, 7.49, 38.94], [-5.05, 8.02, 38.47], [-2.63, 6.07, 37.63], [-3.49, 8.44, 37.62], [-1.03, 7.97, 37.62], [-3.32, 10.07, 36.76], [-2.36, 7.52, 36.29], [-3.84, 6.91, 35.43], [-2.2, 9.12, 35.37], [2.55, 3.38, 35.42], [-5.13, 7.97, 34.61], [-4.09, 5.45, 34.18], [-5.14, 6.63, 33.33], [1.04, 2.75, 33.45], [-3.4, 8.74, 32.7], [-2.27, 7.4, 32.62]], "largest_force_eV_per_A": 0.079}, "notes_on_the_results": {"warnings": ["In₄Sn₃O₁₂'s bare levels, and so the dipole, are those of its partly filled plane, and may be far from a real surface's. So may the line-up, where the crystals hardly bond.", "The joined cell has rearranged, moving an atom of O in In₄Sn₃O₁₂ by 1.7 Å, and another search could end elsewhere.", "The crystals have begun to react or mix, and the values include that. These atoms have lost at least half of their shortest bonds to their own crystal, and are bonded to the other: 1 O of In₄Sn₃O₁₂ (from Sn to Al)."]}, "run_times": ["structure search with the learned potential PET-MAD and D3 (312 atoms): 1,043 s on 16 vCPUs (Intel Xeon).", "r²SCAN+rVV10 potentials and edges of a bulk crystal in our DFT code, 2 runs (10 to 38 atoms): 8 to 14 s each on 16 vCPUs (AMD EPYC).", "HSE06 band edges of a bulk crystal in our DFT code (38 atoms): 17 s on 60 vCPUs (AMD EPYC).", "HSE06 band edges of a bulk crystal in our DFT code (10 atoms): 20 s on 16 vCPUs (Intel Xeon).", "r²SCAN+rVV10 relaxation of a slab in our DFT code, 7 runs (152 to 312 atoms): 112 to 1,245 s each on 16 vCPUs (AMD EPYC).", "r²SCAN+rVV10 single point of a slab in our DFT code, 7 runs (152 to 312 atoms): 65 to 506 s each on 16 vCPUs (AMD EPYC, Intel Xeon)."]}